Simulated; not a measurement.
{"formula": "Ca4Rh9Ga5", "space_group": "R-3m", "property": "Bader charges", "method": {"name": "r²SCAN, with Bader's analysis of the density", "program": "our DFT code", "known_error": "In our tests on over 100 crystals, our DFT code's and VASP's mean charges of an element differed by 0.01 e in the median, and by about 0.3 e at most, in perchlorates, where our DFT code's match a calculation with all the electrons."}, "notes": ["Sites are numbered by element in the order of the structure's list, and are given only where an element's atoms differ by 0.05 e or more.", "A Bader charge is not an oxidation state: in a salt it's usually smaller, and in an alloy it also counts how the atoms share the space.", "Our own script averages the atoms' charges, and gives any maximum of the density on a bond between two like atoms of a non-metal or metalloid to those atoms.", "Electrons between the atoms, as in an electride, count as an atom's unless the density has a maximum there."], "values": {"mean_charges_e": {"Ca": 1.38, "Rh": -0.8, "Ga": 0.34}, "charges_of_unlike_sites_e": {"Ca1": 1.34, "Ca2": 1.42, "Rh1": -0.76, "Rh2": -0.82, "Ga1": 0.17, "Ga2": 0.42, "Ga3": 0.35}, "mean_basin_volumes_Å3": {"Ca": 13.4, "Rh": 20.9, "Ga": 13.8}}, "structure": {"cell": {"a": 5.555, "c": 34.845}, "sites": [["Ca", "6c", 0, 0, 0.3535], ["Ca", "6c", 0, 0, 0.4502], ["Rh", "9d", 0.5, 0, 0.5], ["Rh", "18h", 0.165, 0.835, 0.7234], ["Ga", "3a", 0, 0, 0], ["Ga", "6c", 0, 0, 0.1108], ["Ga", "6c", 0, 0, 0.2219]], "relaxed_in": "r²SCAN", "starting_structure": "a guess, made by putting other elements into another crystal's structure, and relaxing or resizing it with learned potentials"}, "ground_state": {"method": "r²SCAN", "program": "our DFT code", "energy_above_hull_meV_per_atom": 0, "magnetic_order": "none"}, "run_times": {"this_property": ["Our DFT code, r²SCAN single point with Bader charges (18 atoms, 392 k-points): 22 s on 16 vCPUs (Intel Xeon)."]}}